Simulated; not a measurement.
{"formula": "Hf6ZnIn5", "space_group": "Cmmm", "property": "plasma frequency and Fermi velocity", "method": {"name": "r²SCAN", "program": "The DFT code and BoltzTraP2 26.3.1", "known_error": "In our tests on 28 metals, its plasma frequencies missed the measured ones by 13% in the median and were mostly too high, most of all in the magnets Fe and FeSn, at 1.7 and 2.6 times the measured."}, "notes": ["BoltzTraP2 interpolated the bands from 972 irreducible k-points. The sums over the Fermi surface are at 300 K, without spin–orbit coupling. The plasma frequency is Drude's, unscreened. All electrons are taken to have one mean free path λ, which isn't calculated. Correlations that make electrons heavier are left out."], "structure": {"cell": {"a": 4.348, "b": 13.064, "c": 8.776}, "sites": [["Hf", "4k", 0, 0, 0.2425], ["Hf", "8n", 0, 0.3347, 0.2437], ["Zn", "2b", 0.5, 0, 0], ["In", "2c", 0.5, 0, 0.5], ["In", "4i", 0, 0.1623, 0], ["In", "4j", 0, 0.1667, 0.5]], "relaxed_in": "r²SCAN", "starting_structure": "a guess, made by putting other elements into a known structure and scaling its cell"}, "values": {"plasma_frequency_eV": 4.75, "rms_fermi_velocity_1e5_m_per_s": 5.47, "resistivity_times_mean_free_path_1e-16_ohm_m2": 12.6, "lowest_plasma_frequency_eV": 3.68, "highest_plasma_frequency_eV": 5.23, "resistivity_times_mean_free_path_along_best_axis_1e-16_ohm_m2": 10.7, "resistivity_times_mean_free_path_along_worst_axis_1e-16_ohm_m2": 18.6}, "ground_state": {"method": "r²SCAN", "program": "dft", "energy_above_hull_meV_per_atom": 23, "magnetic_order": "none"}, "notes_on_the_results": {"notes": ["The plasma frequency is 5.23 eV along a, 5.17 along b and 3.68 along c, with a root mean square of 4.75. On their own k-mesh, these sums have 0.60 states per eV and atom at the Fermi level.", "The resistivity times λ is 10.7 × 10⁻¹⁶ Ω m² along a, 10.9 along b and 18.6 along c, with a harmonic mean of 12.6."]}, "run_times": {"this_property": ["r²SCAN single point with band energies, 7 runs (12 atoms, 162 k-points): from 9 s (bands at 66 k-points) to 60 s (bands at 320 k-points) on 16 vCPUs, summing to 3.9 min.", "BoltzTraP2, band interpolation and Boltzmann transport, 4 runs (12 atoms, 10 bands): from 4 s (66 irreducible k-points) to 14 s (972 irreducible k-points) on 4 vCPUs (AMD EPYC), summing to 35 s.", "Together these used 65 vCPU-minutes."]}}